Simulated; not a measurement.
{"formula": "Rb2B2S5", "space_group": "Pnma", "property": "band gap", "method": {"name": "HSE06, without phonons or spin–orbit coupling, but for the values that name the coupling", "program": "dft", "known_error": "In our tests on 150 semiconductors to which it gave 1 to 4 eV, HSE06 missed the measured gap by 0.3 eV on average, and was up to about 1 eV too narrow in ionic ones."}, "notes": ["HSE06's band edges were sought on its k-mesh, at points where the ground state's bands lie at or near their edges, and where its own levels pointed to a narrower gap. So a place that symmetry doesn't fix is usually taken from those bands, and is only rough.", "Coordinates of k are in the reciprocal axes of the conventional cell."], "values": {"band_gap_eV": 3.91, "gap_type": "direct", "valence_top_at": "near k = (0, 0, 0.47)", "conduction_bottom_at": "near k = (0, 0, 0.47)", "least_direct_gap_eV": 3.91, "band_gap_with_spin_orbit_eV": 3.91}, "structure": {"cell": {"a": 13.14, "b": 8.532, "c": 8.579}, "sites": [["Rb", "8d", 0.1698, 0.0079, 0.0638], ["B", "4c", -0.0029, 0.25, 0.3186], ["B", "4c", 0.0995, 0.25, 0.6173], ["S", "4c", 0.1251, 0.25, 0.4061], ["S", "4c", 0.1944, 0.25, 0.7617], ["S", "4c", 0.3917, 0.25, 0.0432], ["S", "4c", 0.4655, 0.25, 0.8268], ["S", "4c", 0.4727, 0.25, 0.3826]], "relaxed_in": "r²SCAN+rVV10", "starting_structure": "a guess, made by putting other elements into another crystal's structure, and relaxing or resizing it with learned potentials"}, "ground_state": {"method": "r²SCAN+rVV10", "program": "dft", "energy_above_hull_meV_per_atom": 14, "band_gap_eV": 3.06, "magnetic_order": "none"}, "notes_on_the_results": {"notes": ["Spin–orbit coupling doesn't change the gap in r²SCAN on this structure, and so is taken not to change HSE06's.", "The remaining notes are on the crystal's structure and ground state.", "An estimate puts this formula's other structure higher. It rests on a stored DFT result in the DFT code's r²SCAN, shifted by a fit to the scale of the DFT code's r²SCAN+rVV10. Only the shift depends on a structure that a learned potential relaxed."]}, "run_times": {"this_property": ["HSE06 single point with band energies (36 atoms, 8 k-points, bands at 7 k-points): 22 s on 32 vCPUs (AMD EPYC).", "r²SCAN single point (36 atoms, 18 k-points): 15 s on 4 vCPUs (AMD EPYC).", "r²SCAN single point (36 atoms, 36 k-points): 6 s on 16 vCPUs (AMD EPYC).", "r²SCAN single point with band energies, 6 runs (36 atoms, 18 k-points): from 6 s (bands at 5 k-points) to 17 s (bands at 46 k-points) on 16 vCPUs (AMD EPYC), summing to 68 s.", "r²SCAN+SOC single point with band energies (36 atoms, 18 k-points, with a search for the band edges over many further k-points): 29 s on 16 vCPUs (AMD EPYC).", "Together these used 40 vCPU-minutes.", "Of these, the runs added for a study of the band edges with spin–orbit coupling (methods run: r²SCAN, r²SCAN+SOC) used 28 vCPU-minutes.", "A calculation may also rest on runs that weren't added for it."]}}